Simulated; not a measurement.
{"series": "Single impacts of N at 25 eV on bare monoclinic HfO₂(-111), along the normal", "what_changes": "the aim", "about": "These values are gathered from the members' own records, and the series may have further members that aren't given here. A pair of members is compared in the methods that have both. The methods disagree on it if two put it in opposite orders, each by more than any stated margin, and it's otherwise too close to tell if one is within that margin. Signs are counted likewise. A percentage is null where the mean size is within the margin. Agreement between methods doesn't show that they're right.", "quantities": [{"quantity": "the share of its energy that the projectile takes away, in %", "methods_and_checks": ["Each value is from one trajectory of a neutral atom into a slab at rest, by Born–Oppenheimer dynamics in VASP in the functional that is named. It hasn't been checked against measurements. The periodic cells are small, which can change what leaves and the damage. Such cells were tested against much larger ones with Ar, on a learned potential. Where either cell lost an atom off its top, both lost as many in about 70%. The counts of broken bonds differed by 28% of their mean. Bonds are judged by distance."], "members": [{"member": "a point 0.1 Å from the highest Hf atom", "note": "In r²SCAN: The N is reflected, and keeps 17.57 eV (70.3% of its energy). Nothing else leaves within 133 fs. No bond is left broken or new. Its own record lists a doubt.", "r²SCAN": 70.3}, {"member": "point 1 of an evenly scattered sequence", "note": "In r²SCAN: The N stays, and once relaxed lies 0.2 Å beneath the host's top, bonded to 3 Hf and 1 O (1.35 to 2.84 Å). Nothing leaves within 376 fs. Once relaxed, atoms of the slab that have moved by over 1 Å: 1 O (it began 0.6 Å beneath the host's top). The furthest move is 1.28 Å. Bonds between its remaining atoms that are broken: 1 Hf–O. New ones: none. Its own record lists a doubt.", "r²SCAN": 0.0}]}, {"quantity": "the projectile's greatest depth beneath the host's highest atom, in Å", "methods_and_checks": ["Each value is from one trajectory of a neutral atom into a slab at rest, by Born–Oppenheimer dynamics in VASP in the functional that is named. It hasn't been checked against measurements."], "members": [{"member": "a point 0.1 Å from the highest Hf atom", "note": "Its own record lists a doubt.", "r²SCAN": -0.28}, {"member": "point 1 of an evenly scattered sequence", "note": "Its own record lists a doubt.", "r²SCAN": 3.09}]}, {"quantity": "the greatest kinetic energy of any of the slab's atoms, in eV", "methods_and_checks": ["Each value is from one trajectory of a neutral atom into a slab at rest, by Born–Oppenheimer dynamics in VASP in the functional that is named. It hasn't been checked against measurements."], "members": [{"member": "a point 0.1 Å from the highest Hf atom", "note": "Its own record lists a doubt.", "r²SCAN": 6.18}, {"member": "point 1 of an evenly scattered sequence", "note": "Its own record lists a doubt.", "r²SCAN": 7.41}]}, {"quantity": "the potential energy at the step with the greatest force on the projectile, in eV", "methods_and_checks": ["Single points in VASP on structures from one r²SCAN trajectory for each member, counted from the slab at rest and the projectile far away. All the methods share those structures, and what an impact leaves is partly chance, so their agreement doesn't make a jump between members a trend. No such energy has been checked against a measurement."], "members": [{"member": "a point 0.1 Å from the highest Hf atom", "note": "Its own record lists a doubt.", "r²SCAN": 23.01, "r²SCAN+rVV10": 22.91, "PBEsol": 21.86, "RPBE": 23.29}, {"member": "point 1 of an evenly scattered sequence", "note": "Its own record lists a doubt.", "r²SCAN": 9.19, "r²SCAN+rVV10": 9.06, "PBEsol": 8.04, "RPBE": 9.59}], "agreement": {"margin": 0.2, "all methods": {"on_each_member's_sign": {"agree": 2, "disagree": 0}, "on_each_pair's_order": {"agree": 1, "disagree": 0}}, "r²SCAN+rVV10 against r²SCAN": {"on_each_member's_sign": {"agree": 2, "disagree": 0}, "on_each_pair's_order": {"agree": 1, "disagree": 0}, "mean_difference": -0.115, "mean_absolute_difference_as_percent_of_the_mean_size": 0.7, "mean_absolute_difference_in_changes_between_members_as_percent_of_their_mean_size": 0.2}, "PBEsol against r²SCAN": {"on_each_member's_sign": {"agree": 2, "disagree": 0}, "on_each_pair's_order": {"agree": 1, "disagree": 0}, "mean_difference": -1.15, "mean_absolute_difference_as_percent_of_the_mean_size": 7.1, "mean_absolute_difference_in_changes_between_members_as_percent_of_their_mean_size": 0.0}, "RPBE against r²SCAN": {"on_each_member's_sign": {"agree": 2, "disagree": 0}, "on_each_pair's_order": {"agree": 1, "disagree": 0}, "mean_difference": 0.34, "mean_absolute_difference_as_percent_of_the_mean_size": 2.1, "mean_absolute_difference_in_changes_between_members_as_percent_of_their_mean_size": 0.9}}}]}